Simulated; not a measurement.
{"formula": "YMg4Pt15", "space_group": "P4/mmm", "property": "Bader charges", "method": {"name": "r²SCAN, with Bader's analysis of the density", "program": "our DFT code", "known_error": "In our tests on over 100 crystals, our DFT code's and VASP's mean charges of an element differed by 0.01 e in the median, and by about 0.3 e at most, in perchlorates, where our DFT code's match a calculation with all the electrons."}, "notes": ["Sites are numbered by element in the order of the structure's list, and are given only where an element's atoms differ by 0.05 e or more.", "A Bader charge is not an oxidation state: in a salt it's usually smaller, and in an alloy it also counts how the atoms share the space.", "Our own script averages the atoms' charges, and gives any maximum of the density on a bond between two like atoms of a non-metal or metalloid to those atoms.", "Electrons between the atoms, as in an electride, count as an atom's unless the density has a maximum there.", "The values leave out spin–orbit coupling."], "values": {"mean_charges_e": {"Y": 1.78, "Mg": 1.66, "Pt": -0.56}, "charges_of_unlike_sites_e": {"Pt1": -0.66, "Pt2": -0.57, "Pt3": -0.52, "Pt4": -0.53, "Pt5": -0.57, "Pt6": -0.57}, "mean_basin_volumes_Å3": {"Y": 11.9, "Mg": 4.9, "Pt": 18.7}}, "structure": {"cell": {"a": 3.97, "c": 19.763}, "sites": [["Y", "1a", 0, 0, 0], ["Mg", "2g", 0, 0, 0.2061], ["Mg", "2g", 0, 0, 0.4016], ["Pt", "1c", 0.5, 0.5, 0], ["Pt", "2e", 0, 0.5, 0.5], ["Pt", "2h", 0.5, 0.5, 0.2054], ["Pt", "2h", 0.5, 0.5, 0.4018], ["Pt", "4i", 0, 0.5, 0.1078], ["Pt", "4i", 0, 0.5, 0.3035]], "relaxed_in": "r²SCAN", "starting_structure": "a guess, made by putting other elements into another crystal's structure, and relaxing or resizing it with learned potentials"}, "ground_state": {"method": "r²SCAN", "program": "our DFT code", "energy_above_hull_meV_per_atom": 9, "magnetic_order": "none"}, "run_times": {"this_property": ["Our DFT code, r²SCAN single point with Bader charges (20 atoms, 676 k-points): 44 s on 16 vCPUs (Intel Xeon)."]}}